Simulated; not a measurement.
{"formula": "Zr2NiBi", "space_group": "P2_1/m", "property": "Bader charges", "method": {"name": "r²SCAN, with Bader's analysis of the density", "program": "our DFT code", "known_error": "In our tests on over 100 crystals, our DFT code's and VASP's mean charges of an element differed by 0.01 e in the median, and by about 0.3 e at most, in perchlorates, where our DFT code's match a calculation with all the electrons."}, "notes": ["A Bader charge is not an oxidation state: in a salt it's usually smaller, and in an alloy it also counts how the atoms share the space.", "Our own script averages the atoms' charges, and gives any maximum of the density on a bond between two like atoms of a non-metal or metalloid to those atoms.", "Electrons between the atoms, as in an electride, count as an atom's unless the density has a maximum there.", "The values leave out spin–orbit coupling.", "The remaining notes are on the crystal's structure and ground state.", "r²SCAN can give a metal moments that are too large, or that the real one lacks, and can choose the wrong order."], "caution": "The crystal's structure or ground state is in some doubt; see the notes after the results.", "structure": {"cell": {"a": 5.804, "b": 3.855, "c": 7.85, "beta": 108.14}, "sites": [["Zr", "2e", 0.1656, 0.25, 0.4047], ["Zr", "2e", 0.7685, 0.25, 0.9488], ["Ni", "2e", 0.1083, 0.25, 0.7872], ["Bi", "2e", 0.6094, 0.25, 0.2861]], "relaxed_in": "r²SCAN", "starting_structure": "a guess, made by putting other elements into another crystal's structure, and relaxing or resizing it with learned potentials"}, "values": {"mean_charges_e": {"Zr": 1.38, "Ni": -1.53, "Bi": -1.23}, "mean_basin_volumes_Å3": {"Zr": 16.3, "Ni": 20.1, "Bi": 30.7}}, "ground_state": {"method": "r²SCAN", "program": "our DFT code", "energy_above_hull_meV_per_atom": 81, "magnetic_order": "antiferromagnetic", "kind_of_order_is_decided_in_this_method": false}, "notes_on_the_results": {"notes": ["The remaining notes are on the crystal's structure and ground state.", "The magnetic order is undecided, since the lowest states are too close to rank with confidence."]}, "run_times": {"this_property": ["Our DFT code, r²SCAN single point with Bader charges (16 atoms, 294 k-points, spin-polarised): 2.0 min on 16 vCPUs (AMD EPYC)."]}}